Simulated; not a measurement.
{"formula": "Ba2Ir4GaGe4", "space_group": "Cmcm", "property": "Bader charges", "method": {"name": "r²SCAN, with Bader's analysis of the density", "program": "our DFT code", "known_error": "In our tests on over 100 crystals, our DFT code's and VASP's mean charges of an element differed by 0.01 e in the median, and by about 0.3 e at most, in perchlorates, where our DFT code's match a calculation with all the electrons."}, "notes": ["A Bader charge is not an oxidation state: in a salt it's usually smaller, and in an alloy it also counts how the atoms share the space.", "Our own script averages the atoms' charges, and gives any maximum of the density on a bond between two like atoms of a non-metal or metalloid to those atoms.", "Electrons between the atoms, as in an electride, count as an atom's unless the density has a maximum there.", "The values leave out spin–orbit coupling."], "values": {"mean_charges_e": {"Ba": 1.28, "Ir": -1.0, "Ga": 0.46, "Ge": 0.24}, "mean_basin_volumes_Å3": {"Ba": 25.1, "Ir": 22.7, "Ga": 16.7, "Ge": 17.0}}, "structure": {"cell": {"a": 11.287, "b": 6.917, "c": 11.57}, "sites": [["Ba", "8e", 0.2005, 0, 0], ["Ir", "8f", 0, 0.3068, 0.1336], ["Ir", "8g", 0.1235, 0.6446, 0.25], ["Ga", "4c", 0, 0.9782, 0.25], ["Ge", "8f", 0, 0.3427, 0.5733], ["Ge", "8g", 0.1888, 0.2993, 0.25]], "relaxed_in": "r²SCAN", "starting_structure": "a guess, made by putting other elements into another crystal's structure, and relaxing or resizing it with learned potentials"}, "ground_state": {"method": "r²SCAN", "program": "our DFT code", "energy_above_hull_meV_per_atom": 5, "magnetic_order": "none"}, "run_times": {"this_property": ["Our DFT code, r²SCAN single point with Bader charges (22 atoms, 180 k-points): 36 s on 16 vCPUs (Intel Xeon)."]}}